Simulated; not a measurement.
{"what": "One Ar atom of 25 eV hits fluorinated monoclinic HfO₂(-111), with 18.3 F per nm², after adding 6.1 HF per nm², along the normal, as an ion from a plasma would", "aimed_at": "point 1 of an evenly scattered sequence", "series": "Other records change one of the energy, the projectile, the angle, the aim and the surface.", "method": "Born–Oppenheimer dynamics on r²SCAN forces from plane-wave PAW DFT in VASP, at a cutoff of 400 eV, with the PAW files F_GW_new, Hf_sv_GW, O_GW_new, H_GW and Ar_GW, the Γ point, Gaussian smearing of 0.08 eV and no dipole correction. Our script moved the atoms by velocity Verlet, with a varying time step. The slab was relaxed in r²SCAN, to forces of 0.04 eV/Å, and starts at rest, with no thermal or zero-point motion. The Ar arrives as a neutral atom with 25 eV far from the surface, and stands for an ion that has been neutralised on its way in. The atoms at the slab's back are on weak springs, with friction and a mass of at least 16 daltons, so that they take up the shock as a deep solid would. Atoms over 4.6 Å to the side of the first contact have a weaker friction, which takes up what would have spread sideways, unless the projectile has touched them or they're off their sites. Spin-polarised states are tried as atoms come loose. They're also tried every 70 steps while a bond is broken. From 96 fs on, up to 32 more trials come every four steps while a recoil of B, C, N, O, S, Se, Mo or W that has been torn from its bonds has no moment, or has come back with a high spin (when a lower one is tried), and up to 20 of them every ten steps while a bond is broken and there's no spin. A torn recoil counts as loose. If a trial's state is lower, and the atom or group that gains the moment is loose, that gets the difference back as motion, having been pulled back by too high a state. Otherwise the difference is lost. Whatever comes clear of the slab is taken out of the cell, and its energy is corrected for the rest of its way by calculating it and the slab apart. The run ends 60 fs after the last atom had 1 eV or was on its way out, or at a limit of time or steps. It goes on for up to 510 fs after the hardest collision while a halogen, or a projectile heavier than He, is driven in and most of the energy is potential, since it may then rebound. If a bond has changed, an atom other than H is over 2 Å from its place, or the slab has gained or lost an atom, it's then relaxed with its back held, which is a sudden quench.", "surface": "The slab was cut from the bulk crystal, with 3 trilayers, of which the lowest is held. Some of the top layer's O were each exchanged for two F, at places that were sought with the learned potential PET-MAD and ranked in r²SCAN+rVV10. That layer is an oxyfluoride, with about a quarter of the F below the surface. Its back has the same ending, which is held too. The modified layer is the lowest of 12,333 structures that a search on learned potentials tried, of which r²SCAN+rVV10 in our DFT code relaxed and ranked the best. It needn't be the form that a plasma leaves. The cell is Hf₃₆O₄₈F₅₆H₈, over 131 Å², and 13.8 Å thick. Here only 45 atoms count as its back, and the rest are free. Before the impact, as judged by distance, 56 of the cell's 56 F atoms are already bonded to the host.", "known_errors": "This is one trajectory, and no yield or mean. The first collision changes smoothly with the aim and the energy, but what leaves and what damage stays can change wholly with a shift of a few tenths of an Å, as a real surface's vibrations would bring. The surface is undamaged, where one under a plasma is soon disordered. The electrons stay in their ground state, so an ion's neutralisation energy and any heating of the electrons are left out. Along the part of its path that lies no more than 1 Å outside the slab, Lindhard and Scharff's formula puts the projectile's loss to them at 4.1 eV (16% of its energy), which is only a rough guide for so slow an atom, and ignores the slab's gap, which should lessen it. The usual cells' sizes and frictions were tested with the learned potential NEP89 and a ZBL repulsion, on 780 impacts of Ar at 25 to 75 eV on 13 surfaces, against cells of about 800 to 1,500 atoms, which for the amorphous ones were wider but no deeper. The projectile's fate was the same in 97%, and the energy that it kept differed by a mean 0.4% of the impact's. Where either cell lost an atom off its top, both lost as many in about 70%. The counts of broken bonds differed by 28% of their mean. This sort of impact hasn't been checked against measurements.", "doubts": ["Some of these results are doubtful; see the notes after them."], "depths": "Depths count down from the host's top, which is the highest atom of its own elements in the slab at rest, outside any loose molecule, and are negative above that. Bonds are judged by distance.", "first_atoms_near_the_line_of_flight_in_r²SCAN": [{"atom": "H", "depth_Å": 2.18, "off_the_line_by_Å": 1.12, "bonded_to": "1 O", "its_shortest_bond_Å": 0.97, "Bader_charge_e": 0.7}, {"atom": "O", "depth_Å": 2.89, "off_the_line_by_Å": 0.58, "bonded_to": "2 Hf and 1 H", "its_shortest_bond_Å": 0.97, "Bader_charge_e": -1.32}, {"atom": "Hf", "depth_Å": 3.33, "off_the_line_by_Å": 1.45, "bonded_to": "3 O and 4 F", "its_shortest_bond_Å": 2.02, "Bader_charge_e": 2.77}, {"atom": "O", "depth_Å": 4.64, "off_the_line_by_Å": 1.56, "bonded_to": "4 Hf", "its_shortest_bond_Å": 2.12, "Bader_charge_e": -1.32}], "outcome_in_r²SCAN": "The Ar is reflected, and keeps 1.76 eV (7.0% of its energy). Nothing else leaves within 375 fs. No bond is left broken or new.", "the_trajectory_in_r²SCAN": {"fs": 375, "steps": 387, "the_projectile's_greatest_depth_Å": 2.63, "its_closest_approaches_Å": {"F": 2.09, "H": 1.64, "Hf": 2.01, "O": 1.72}, "what_came_clear": [{"what": "Ar", "through": "the top", "clear_after_fs": 315, "kinetic_energy_far_away_eV": 1.76, "degrees_from_the_normal": 36, "turned_by_degrees": 144, "cost_of_the_rest_of_its_way_when_taken_out_eV": 0.04}], "greatest_kinetic_energy_of_one_of_the_slab's_atoms_eV": {"O": {"in_the_trajectory": 12.07, "from_a_head-on_collision_of_two_free_atoms": 20.42}, "Hf": {"in_the_trajectory": 1.66, "from_a_head-on_collision_of_two_free_atoms": 14.94}, "F": {"in_the_trajectory": 0.98, "from_a_head-on_collision_of_two_free_atoms": 21.84}, "H": {"in_the_trajectory": 1.65, "from_a_head-on_collision_of_two_free_atoms": 2.4}}, "where_the_energy_is_at_the_end_eV": {"the_motion_of_all_that_left": 1.76, "the_motion_of_all_that_stayed": 6.78, "potential_energy": 7.6, "taken_up_by_friction": 9.94, "lost_by_the_total's_error": -1.08}, "some_steps": {"columns": ["fs", "the projectile's depth, Å", "its kinetic energy, eV", "its nearest atom, Å", "the slab's kinetic energy, eV", "the potential energy, eV"], "rows": [[1.2, -3.5, 25.01, "F 3.26", 0.0, -0.01], [7.1, -2.85, 24.99, "F 2.92", 0.0, 0.01], [13.0, -2.2, 24.95, "F 2.71", 0.0, 0.06], [18.9, -1.55, 24.93, "F 2.65", 0.0, 0.07], [24.9, -0.9, 24.97, "F 2.76", 0.01, 0.03], [30.8, -0.25, 24.87, "F 2.61", 0.01, 0.12], [36.7, 0.4, 24.04, "H 2.06", 0.04, 0.93], [42.7, 1.02, 20.2, "H 1.65", 0.57, 4.23], [48.3, 1.52, 11.9, "O 1.72", 5.12, 7.99], [81.4, 2.49, 3.75, "H 2.27", 10.71, 10.55], [158.7, 2.2, 1.09, "H 2.40", 7.18, 14.33], [224.4, 0.8, 1.75, "F 2.73", 9.45, 9.28], [307.7, -1.22, 1.81, "F 3.51", 8.23, 7.88], [348.2, null, null, null, 7.12, 7.98]]}}, "the_hardest_collision": {"about": "The step with the greatest force on the projectile, before anything had left. Its potential energy counts from the slab at rest and the projectile far away, and is a single point in each method on r²SCAN's structures.", "fs": 48.3, "depth_Å": 1.52, "nearest_atom": "O", "distance_Å": 1.72, "r²SCAN_force_eV_per_Å": 20.7, "the_projectile's_kinetic_energy_eV": 11.9, "potential_energy_eV": {"r²SCAN": 7.99, "r²SCAN+rVV10": 7.78, "PBEsol": 7.45, "RPBE": 8.67}, "the_methods'_spread": "1.22 eV, which is 5% of the impact's energy"}, "starting_structure": {"about": "36 atoms at and beneath the first contact, relaxed in r²SCAN. All places are in Cartesian Å, with x and y from the aim, and z from the host's top. The line of flight crosses x = y = 0 at z = 3.59.", "cell": [[11.87, 0.0, 0.0], [-4.945, 11.033, 0.0], [0.0, 0.0, 27.8]], "r²SCAN_gap_on_these_k-points_eV": 4.97, "atoms": ["F 0.23 2.62 1.58", "F -3.47 -1.30 1.07", "F 1.71 -4.72 0.87", "F -3.65 3.45 0.46", "F 2.56 3.10 0.05", "Hf 0.52 3.63 0.00", "Hf -3.46 -2.43 -0.43", "F -1.75 -3.25 -0.52", "H 3.17 2.85 -0.83", "F -1.31 3.43 -0.91", "F 0.71 1.94 -1.31", "F 1.08 4.90 -1.45", "F -2.68 -1.05 -1.77", "F 3.83 2.59 -1.77", "H -0.16 -1.11 -2.18", "F -3.80 -3.42 -2.44", "F 2.31 0.24 -2.47", "F -3.18 3.93 -2.47", "F 3.32 -2.25 -2.49", "F -2.19 1.47 -2.52", "O -0.34 -0.48 -2.89", "F -0.96 -4.22 -3.09", "F -0.26 3.14 -3.26", "Hf 0.68 1.28 -3.33", "F 2.07 2.85 -3.52", "F 1.38 -4.45 -3.54", "F -4.26 -0.82 -3.67", "Hf -2.29 -0.27 -3.76", "Hf 3.45 -0.53 -4.01", "Hf -2.13 3.11 -4.07", "O -2.04 -2.25 -4.36", "F -3.49 1.57 -4.48", "F 2.11 -2.07 -4.49", "O -0.98 1.21 -4.64", "H 0.53 -2.88 -4.84", "O 1.72 0.50 -4.87"]}, "notes_on_the_results": {"doubts": ["The total energy rose by up to 1.09 eV (4% of the impact's energy)."]}, "run_times": ["r²SCAN relaxation in VASP (148 atoms): 2,878 s on 32 vCPUs (AMD EPYC).", "single points of a free atom or molecule in VASP, in several spin states (r²SCAN) (1 atoms): 32 s on 16 vCPUs (AMD EPYC).", "a leg of a r²SCAN trajectory in VASP, 6 runs (149 atoms): 1,749 to 7,303 s each on 32 vCPUs (AMD EPYC, Intel Xeon).", "single points in VASP (r²SCAN, r²SCAN+rVV10, PBEsol, RPBE), 2 runs (148 to 149 atoms): 481 to 657 s each on 32 vCPUs (AMD EPYC).", "single points of a free atom or molecule in VASP, in several spin states (r²SCAN, r²SCAN+rVV10, PBEsol, RPBE) (1 atoms): 54 s on 16 vCPUs (AMD EPYC).", "r²SCAN single point in VASP, with Bader's charges by critic2 (148 atoms): 503 s on 32 vCPUs (AMD EPYC)."]}